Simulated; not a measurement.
{"formula": "Li2SiAs2", "space_group": "Ibam", "property": "elastic stiffness", "method": {"name": "r²SCAN, from the stresses under small strains with the atoms relaxed, at 0 K", "program": "dft", "known_error": "In our tests of r²SCAN on semiconductors and insulators without moments, the bulk modulus was typically 6% from the measured one (167 crystals), and the shear modulus 4%, mostly too high (57)."}, "caution": "Some of these results are doubtful; see the notes after them.", "values": {"bulk_modulus_GPa": null, "shear_modulus_GPa": null, "young_modulus_GPa": null, "poisson_ratio": null, "elastically_stable": null, "elastic_constants_GPa": null, "density_g_per_cm3": 3.18}, "structure": {"cell": {"a": 6.526, "b": 9.863, "c": 6.225}, "sites": [["Li", "8j", 0.1155, 0.3703, 0], ["Si", "4a", 0, 0, 0.25], ["As", "8j", 0.2094, 0.1165, 0]], "relaxed_in": "r²SCAN", "starting_structure": "a guess, made by putting other elements into another crystal's structure, and relaxing or resizing it with learned potentials"}, "ground_state": {"method": "r²SCAN", "program": "dft", "energy_above_hull_meV_per_atom": 48, "magnetic_order": "none"}, "notes_on_the_results": {"notes": ["A strain of about 1% moves atoms by up to 0.37 Å, too far for the stresses to be taken as linear in it, so there are no reliable elastic constants. The crystal is very soft along that motion, or unstable. Atoms of the site Li move furthest, one of them roughly along c, under the strain ε₁ = −1%, ε₄ = −1.5% (x along a and y in the plane of a and b).", "A linear fit to the stresses all the same gives, in GPa, C₁₁ = 66.8, C₁₂ = 28.3, C₁₃ = 0.6, C₂₂ = 68.5, C₂₃ = 15.3, C₃₃ = 66.9, C₄₄ = 2.5, C₅₅ = −13.3, C₆₆ = 20.5 (atoms relaxed under strains of about 1%, x along a and y in the plane of a and b). By those the crystal would be mechanically unstable, but such a fit can't show that it is. These numbers may be far off, and don't count as results.", "The remaining notes are on the crystal's structure and ground state.", "The crystal lies 48 meV per atom above another structure of this formula, one from our own calculations in space group P2_12_12_1.", "At its size, the gap in r²SCAN is typically 20 to 40% too narrow, by our tests, and can be under half the real one."]}, "run_times": {"this_property": ["r²SCAN relaxation in a fixed cell for the elastic constants, 6 runs (10 atoms, 245 k-points): from 9 s (5 steps) to 26 s (7 steps) on 16 vCPUs, summing to 1.8 min."]}}